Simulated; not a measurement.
{"formula": "RaSe3", "space_group": "P-42_1m", "property": "band gap", "method": {"name": "HSE06, without phonons or spin–orbit coupling, but for the values that name the coupling", "program": "dft", "known_error": "In our tests on 150 semiconductors to which it gave 1 to 4 eV, HSE06 missed the measured gap by 0.3 eV on average, and was up to about 1 eV too narrow in ionic ones."}, "notes": ["HSE06's band edges were sought on its k-mesh, at points where the ground state's bands lie at or near their edges, and where its own levels pointed to a narrower gap. So a place that symmetry doesn't fix is usually taken from those bands, and is only rough.", "The change that spin–orbit coupling makes to the gap is from HSE06 made self-consistent with it.", "In our tests on 16 gaps under 4 eV, HSE06 with the coupling was 0.2 eV narrower than measured on average, and it can be 1 eV narrower in an ionic crystal.", "Coordinates of k are in the reciprocal axes of the conventional cell.", "The remaining notes are on the crystal's structure and ground state.", "Nearly all the compounds of Ra from which the hull is built are copies of like elements' compounds, so a missing competing phase is likelier than usual."], "structure": {"cell": {"a": 7.417, "c": 4.347}, "sites": [["Ra", "2a", 0, 0, 0], ["Se", "2c", 0, 0.5, 0.1805], ["Se", "4e", 0.1885, 0.6885, 0.4856]], "relaxed_in": "r²SCAN+rVV10", "starting_structure": "a guess, made by putting other elements into another crystal's structure, with its cell estimated from like compounds, by learned potentials and a fit to DFT's volumes"}, "values": {"band_gap_eV": 1.93, "gap_type": "indirect", "valence_top_at": "Γ", "conduction_bottom_at": "near k = (0, 0, 0.17)", "least_direct_gap_eV": 2.04, "least_direct_gap_at": "Γ", "band_gap_with_spin_orbit_eV": 1.84, "least_direct_gap_with_spin_orbit_eV": 1.94}, "ground_state": {"method": "r²SCAN+rVV10", "program": "dft", "energy_above_hull_meV_per_atom": 0, "band_gap_eV": 1.34, "band_gap_with_spin_orbit_eV": 1.26, "magnetic_order": "none"}, "notes_on_the_results": {"notes": ["At their nearest, the two edges' k-points lie 0.24 Å⁻¹ apart."]}, "run_times": {"this_property": ["HSE06 single point with band energies (8 atoms, 64 k-points, bands at 1 k-point): 22 s on 32 vCPUs (Intel Xeon).", "HSE06 single point with band energies (8 atoms, 16 k-points, bands at 1 k-point): 14 s on 16 vCPUs (AMD EPYC).", "HSE06+SOC single point with band energies (8 atoms, 16 k-points, bands at 1 k-point): 3.2 min on 32 vCPUs (Intel Xeon).", "Together these used 2.0 vCPU-hours."]}}